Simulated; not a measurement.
{"material": "Cmc2₁ WP₂(021) on P4₂/m La₂Pd₂O₅(111)", "family": "metals on semiconductors and insulators", "design": {"substrate": "La2Pd2O5", "film": "WP2", "fit": 1}, "method": "One abrupt interface between two stoichiometric slabs in vacuum, at 0 K, with the film strained to the substrate. Indices are on the axes of each space group's standard setting. Each crystal was relaxed beforehand in r²SCAN+rVV10 in VASP. The learned potential PET-MAD ranked its faces and endings, and with D3 chose the arrangement, and but for magnetic metals and some other magnets set the film's thinning and inner displacements and each slab's far face, which DFT holds as they are. r²SCAN+rVV10 in our DFT code (PAW, 480 eV, dipole correction) relaxed up to 6 Å on each side of the interface, and the same atoms of each slab alone, for up to three pairs of endings. The values are those of the pair with the highest work of separation less the cost of its two cuts, which is the potential's less what the bare slabs gain in DFT. Band edges are those of the unstrained bulk crystals in HSE06, plus any spin–orbit shift from r²SCAN in VASP, lined up by the atoms' potentials in each slab's middle, and followed to the interface along any field there.", "check_against_measurements": {"summary": "The barriers were compared with published measurements on 249 pairs, whatever face was measured and with a pair's two barriers related by its measured gap, and were 0.45 eV off for electrons and 0.53 for holes (root mean square), with the largest misses on wide gaps. Their differences between two substrates under one metal beat predicting none, though for electrons only narrowly without the gaps of over 5 eV, but those between two metals on one substrate didn't: they were 0.44 eV off against 0.38, though 70% of those measured at 0.2 eV or more had the right sign. The works were compared with those of 62 pairs, mostly from liquid drops on ceramics or glass and then raised by 28% (the median by which the solid metals' calculated surface energies exceed their liquids' measured surface tensions), and were 0.76 J/m² too high on average, most of all on nitrides, SiC and diamond, and their differences were worse than predicting none (1.04 against 0.54 J/m²). The dipole is unchecked. Where two metals' barriers were calculated to differ by 0.65 eV or more, the measured difference was typically a third of that, so a ranking of metals is the calculation's, and may not hold in real contacts. The 25 electron barriers that were calculated at 0.6 eV or less, with 1.5 eV or more for holes, were 0.5 eV too low on average. About a fifth of the library was added after this comparison: most of its magnets, ordered alloys and semimetals, every crystal of over 24 atoms, and those with Pr, Nd or a noble gas. Eleven electron barriers with those metals, seven of them Cr's, were then 0.77 eV off, or 0.43 without Cr on BN, which was 2.2 eV too low. Three more were stopped unfinished.", "properties": {"electron barrier": {"bar": "missed, with an error in a change of substrate of 0.63 eV, against a bar of 0.40 and 1.31 for predicting no change", "least_change_taken_as_resolved": "0.65 eV"}, "hole barrier": {"bar": "missed, with an error in a change of substrate of 0.80 eV, against a bar of 0.40 and 1.71 for predicting no change", "least_change_taken_as_resolved": "0.8 eV"}}, "failed": {"a barrier's change between two metals on one substrate": "an error of 0.44 eV, against a bar of 0.40 and 0.38 for predicting no change", "work of separation": "an error in a change of 1.04 J/m², against a bar of 0.45 and 0.54 for predicting no change"}}, "known_limit": "Against measurements of liquid metals on crystals with a gap, this method's works of separation did worse than predicting no change. They are those of ideal, clean faces, and can be many times the measured ones, above all on diamond, SiC and nitrides.", "warnings": ["Nothing tests how far the two crystals would react in time, or whether this interface could be grown. Other faces, endings or oxygen contents can give very different values."], "caution": "Some of these results are doubtful; see the notes after them.", "substrate": {"formula": "La2Pd2O5", "space_group": "P4_2/m", "lattice_lengths_A": [6.678, 6.678, 5.611], "face": "(111)", "cells_in_the_ending": 1, "outer_planes_before_relaxing": "PdO, PdO at 0.5 Å, O at 0.8 Å, La₂O at 1.1 Å (the cut goes through a plane of PdO₂, and leaves it partly filled, with PdO)", "on_the_relaxed_bare_face": "each element's outermost atom lies at a depth of 0.0 Å for O, 0.3 Å for Pd and 1.0 Å for La", "hse06_gap_eV": 2.86, "r2scan_rvv10_gap_without_spin_orbit_coupling_eV": 1.48, "spin_orbit_coupling_included": true, "bare_ionisation_energy_eV": 5.64, "bare_electron_affinity_eV": 2.78}, "film": {"formula": "WP2", "space_group": "Cmc2_1", "lattice_lengths_A": [3.172, 11.144, 4.972], "face": "(021)", "cells_in_the_ending": 1, "outer_planes_before_relaxing": "P₂, P at 1.3 Å, W at 1.6 Å, W at 2.1 Å", "on_the_relaxed_bare_face": "each element's outermost atom lies at a depth of 0.0 Å for P and 1.9 Å for W", "note": "The lattice lengths are the unstrained crystal's, and the bare levels the strained film's.", "bare_work_function_eV": 5.21}, "fit": "3 cells of WP₂(021) on 1 of La₂Pd₂O₅(111), with [31-2] along [01-1], in 69.3 Å² and 198 atoms; the film is strained by −0.7% and −1.8% in the plane and +0.8% along its normal", "values": {"electron_barrier_eV": 1.91, "hole_barrier_eV": 0.95, "work_of_separation_J_per_m2": 2.28, "shortest_distance_across_A": 1.56, "interface_dipole_eV": 0.51}, "standard_errors": {}, "definitions": {"electron_barrier_eV": "The substrate's conduction edge less the Fermi level.", "hole_barrier_eV": "The Fermi level less the substrate's valence edge.", "work_of_separation_J_per_m2": "The energy to part the interface into two relaxed slabs, with the film still strained.", "shortest_distance_across_A": "The shortest distance between an atom of the substrate and one of the film.", "interface_dipole_eV": "How far joining raises the film's levels against the substrate's, from where a common vacuum level puts them."}, "search": ["the learned potential PET-MAD, with D3's dispersion, relaxed 96 placings of 3 pairs of endings, and has a work of separation of 2.29 J/m² for this one", "La₂Pd₂O₅ ends, before relaxing and in one cell of its face, in PdO, PdO at 0.5 Å, O at 0.8 Å, La₂O at 1.1 Å (the cut goes through a plane of PdO₂, and leaves it partly filled, with PdO)", "WP₂ ends, before relaxing and in one cell of its face, in P₂, P at 1.3 Å, W at 1.6 Å, W at 2.1 Å"], "other_endings": ["in the same DFT with La₂Pd₂O₅ ending in PdO, O at 0.4 Å, PdO at 1.3 Å, La₂O at 1.8 Å (the cut goes through a plane of PdO₂, and leaves it partly filled, with PdO), which ranks 0.14 J/m² behind: electron barrier 1.54 eV, hole barrier 1.32 eV, dipole +0.54 eV and work of separation 2.18 J/m², with a bare ionisation energy of 5.98 eV for La₂Pd₂O₅ and P–O nearest across (its joined cell's furthest atom, of Pd, moved 0.87 Å; less sure, for the start of a reaction or of mixing)", "in the same DFT with La₂Pd₂O₅ ending in LaO, LaO at 0.4 Å, PdO at 0.8 Å, PdO at 1.2 Å, which ranks 0.53 J/m² behind: electron barrier 0.77 eV, hole barrier 2.10 eV, dipole +2.45 eV and work of separation 1.80 J/m², with a bare ionisation energy of 4.85 eV for La₂Pd₂O₅ and P–O nearest across (its joined cell's furthest atom, of O, moved 0.76 Å; less sure, for a field in a slab and states deep in a bare slab's gap)"], "bonding": "shortest distance across 1.56 Å (P–O, the film's atom first); contacts within 1.17 times their covalent radii and 0.7 Å of both atoms' shortest: P–O 2.9 per nm² at 1.56–1.59 Å, P–Pd 4.3 per nm² at 2.29–2.38 Å, W–Pd 1.4 per nm² at 2.71 Å, P–La 4.3 per nm² at 2.98–3.48 Å", "structure": {"cell_A": [[8.722, 0.0, 0.0], [-3.609, 7.94, 0.0], [0.0, 0.0, 53.76]], "symbols": "O Pd O Pd O La O La O O La O La O Pd O Pd O O Pd O Pd O La O La O O La O La O Pd O Pd O O Pd O Pd O La O La O O La O La O Pd O Pd O O Pd O Pd O La O La O O La O La O Pd O Pd O O Pd O Pd O La O La O O La O La O Pd O Pd O O Pd O Pd O La O La O O La O La O Pd O Pd O O Pd O Pd O La O La O O La O La O Pd O Pd O P W W P P P P W W P P P P W W P P P P W W P P P P W W P P P P W W P P P P W W P P P P W W P P P P W W P P P P W W P P P P W W P P P P W W P P P", "substrate_atoms": 126, "positions_from_the_learned_potential_A": [[2.8, 5.79, 6.65], [4.21, 4.44, 6.89], [5.64, 3.04, 7.04], [0.96, 5.57, 7.3], [8.48, 0.26, 7.3], [-0.77, 2.57, 7.62], [-0.98, 5.25, 7.73], [-1.78, 7.69, 7.87], [1.83, 2.18, 8.05], [0.89, 7.36, 8.39], [4.4, 1.97, 8.68], [3.74, 4.33, 8.86], [3.4, 7.01, 8.63], [6.67, 1.37, 9.13], [1.82, 3.84, 9.25], [5.8, 6.36, 9.54], [-1.4, 4.97, 9.68], [-0.08, 3.44, 9.85], [2.73, 0.41, 10.19], [0.53, 6.92, 10.36], [1.97, 5.47, 10.5], [-2.76, 7.91, 10.83], [4.82, 2.52, 10.93], [4.44, 4.84, 11.26], [4.05, 7.47, 11.3], [7.06, 1.94, 11.35], [-1.81, 4.57, 11.65], [0.91, 1.63, 12.02], [0.76, 4.25, 12.29], [0.15, 6.67, 12.38], [3.36, 1.37, 12.39], [3.01, 3.68, 12.73], [-1.77, 6.22, 12.86], [5.81, 0.73, 13.14], [3.69, 7.25, 13.29], [5.05, 5.76, 13.5], [-0.84, 2.76, 13.77], [0.53, 1.27, 13.98], [-1.6, 7.79, 14.13], [5.98, 2.3, 14.41], [1.2, 4.84, 14.54], [0.85, 7.15, 14.87], [4.06, 1.85, 14.89], [3.45, 4.27, 14.97], [3.3, 6.89, 15.25], [6.02, 3.95, 15.63], [-2.85, 6.57, 15.91], [0.15, 1.05, 15.99], [-0.24, 3.69, 16.01], [-0.6, 6.0, 16.34], [6.95, 0.6, 16.47], [2.2, 3.05, 16.75], [3.69, 1.64, 16.9], [5.05, 0.15, 17.11], [4.27, 5.08, 17.38], [5.64, 3.59, 17.59], [7.12, 2.18, 17.74], [2.37, 4.63, 18.02], [-2.41, 7.17, 18.15], [0.85, 1.53, 18.49], [0.45, 4.18, 18.5], [-0.16, 6.6, 18.58], [3.3, 1.27, 18.86], [2.41, 6.28, 19.24], [5.87, 0.96, 19.52], [5.26, 3.38, 19.6], [4.87, 6.02, 19.62], [8.12, 0.39, 19.95], [3.34, 2.92, 20.08], [-1.41, 5.37, 20.36], [0.08, 3.96, 20.51], [1.44, 2.47, 20.72], [0.66, 7.4, 20.99], [2.03, 5.91, 21.2], [3.51, 4.5, 21.35], [-1.24, 6.95, 21.63], [6.32, 1.55, 21.76], [5.96, 3.86, 22.1], [5.56, 6.5, 22.12], [-0.16, 0.98, 22.2], [-0.31, 3.6, 22.47], [2.41, 0.66, 22.86], [2.26, 3.28, 23.13], [1.65, 5.7, 23.21], [4.87, 0.4, 23.23], [4.51, 2.71, 23.57], [-0.27, 5.25, 23.7], [3.7, 7.7, 23.98], [5.19, 6.29, 24.12], [-2.17, 4.8, 24.33], [0.66, 1.79, 24.61], [2.03, 0.3, 24.82], [-0.1, 6.83, 24.97], [7.49, 1.34, 25.24], [2.71, 3.87, 25.37], [2.35, 6.18, 25.71], [5.56, 0.88, 25.73], [4.96, 3.3, 25.81], [4.82, 5.94, 26.08], [-1.19, 3.02, 26.39], [-1.32, 5.61, 26.79], [1.67, 0.07, 26.84], [1.27, 2.71, 26.86], [0.92, 5.05, 27.25], [4.85, 7.59, 27.29], [3.71, 2.03, 27.58], [5.19, 0.64, 27.72], [2.97, 7.14, 27.94], [5.7, 4.14, 28.12], [7.1, 2.68, 28.32], [-0.14, 1.26, 28.52], [3.81, 3.63, 28.8], [-0.94, 6.09, 29.13], [2.32, 0.54, 29.43], [1.95, 3.11, 29.25], [1.34, 5.39, 29.55], [4.82, 0.26, 29.64], [3.71, 5.32, 30.01], [7.34, 0.12, 30.3], [6.77, 2.59, 30.27], [6.01, 5.09, 30.35], [-2.93, 7.41, 30.64], [4.98, 1.98, 30.95], [0.81, 4.36, 31.9], [2.57, 3.21, 32.64], [3.29, 0.96, 31.72], [0.15, 2.84, 47.11], [0.68, 0.62, 46.21], [6.88, 2.25, 45.73], [-0.91, 7.27, 45.74], [1.56, 1.93, 44.41], [-0.21, 3.08, 44.16], [-0.86, 7.24, 43.51], [1.42, 7.64, 42.62], [2.43, 1.37, 42.16], [0.01, 1.06, 41.84], [0.55, 6.34, 40.71], [-1.26, 7.47, 40.5], [0.02, 1.03, 39.69], [2.33, 1.43, 38.9], [-0.32, 3.13, 38.42], [4.28, 0.16, 38.13], [1.4, 0.16, 37.0], [-0.38, 1.29, 36.76], [4.32, 0.14, 35.97], [-0.4, 3.17, 35.14], [-1.38, 7.56, 34.73], [1.59, 1.94, 34.39], [7.43, 1.86, 33.21], [3.83, 0.43, 33.13], [7.16, 0.19, 47.11], [4.09, 5.92, 46.21], [1.56, 7.55, 45.73], [6.11, 4.62, 45.74], [4.97, 7.22, 44.41], [6.8, 0.43, 44.16], [6.16, 4.59, 43.51], [-0.29, 5.0, 42.62], [-2.89, 6.66, 42.16], [3.42, 6.36, 41.84], [-1.15, 3.69, 40.71], [5.76, 4.82, 40.5], [3.43, 6.33, 39.69], [-2.99, 6.72, 38.9], [6.7, 0.48, 38.42], [-1.03, 5.45, 38.09], [4.83, 5.42, 36.97], [3.04, 6.57, 36.76], [-1.0, 5.43, 35.92], [6.62, 0.5, 35.16], [5.63, 4.88, 34.64], [4.98, 7.18, 34.47], [2.06, 7.2, 33.14], [-1.61, 5.94, 32.95], [1.85, 5.49, 47.11], [2.39, 3.27, 46.21], [-0.14, 4.9, 45.73], [4.41, 1.97, 45.74], [3.27, 4.58, 44.41], [1.49, 5.72, 44.16], [4.45, 1.94, 43.51], [6.73, 2.35, 42.62], [4.13, 4.02, 42.16], [1.71, 3.71, 41.84], [5.87, 1.05, 40.71], [4.06, 2.17, 40.5], [1.73, 3.68, 39.69], [4.03, 4.08, 38.9], [1.38, 5.78, 38.42], [5.99, 2.82, 38.1], [3.11, 2.8, 36.99], [1.33, 3.94, 36.74], [6.04, 2.78, 35.94], [1.31, 5.85, 35.14], [4.0, 2.23, 34.76], [3.26, 4.57, 34.34], [0.14, 4.73, 33.28], [5.54, 2.97, 32.98]], "relaxed_positions_A": [[2.8, 5.79, 6.65], [4.21, 4.44, 6.89], [5.64, 3.04, 7.04], [0.96, 5.57, 7.3], [8.48, 0.26, 7.3], [-0.77, 2.57, 7.62], [-0.98, 5.25, 7.73], [-1.78, 7.69, 7.87], [1.83, 2.18, 8.05], [0.89, 7.36, 8.39], [4.4, 1.97, 8.68], [3.74, 4.33, 8.86], [3.4, 7.01, 8.63], [6.67, 1.37, 9.13], [1.82, 3.84, 9.25], [5.8, 6.36, 9.54], [-1.4, 4.97, 9.68], [-0.08, 3.44, 9.85], [2.73, 0.41, 10.19], [0.53, 6.92, 10.36], [1.97, 5.47, 10.5], [-2.76, 7.91, 10.83], [4.82, 2.52, 10.93], [4.44, 4.84, 11.26], [4.05, 7.47, 11.3], [7.06, 1.94, 11.35], [-1.81, 4.57, 11.65], [0.91, 1.63, 12.02], [0.76, 4.25, 12.29], [0.15, 6.67, 12.38], [3.36, 1.37, 12.39], [3.01, 3.68, 12.73], [-1.77, 6.22, 12.86], [5.81, 0.73, 13.14], [3.69, 7.25, 13.29], [5.05, 5.76, 13.5], [-0.84, 2.76, 13.77], [0.53, 1.27, 13.98], [-1.6, 7.79, 14.13], [5.98, 2.3, 14.41], [1.2, 4.84, 14.54], [0.85, 7.15, 14.87], [4.06, 1.85, 14.89], [3.45, 4.27, 14.97], [3.3, 6.89, 15.25], [6.02, 3.95, 15.63], [-2.85, 6.57, 15.91], [0.15, 1.05, 15.99], [-0.24, 3.69, 16.01], [-0.6, 6.0, 16.34], [6.95, 0.6, 16.47], [2.2, 3.05, 16.75], [3.69, 1.64, 16.9], [5.05, 0.15, 17.11], [4.27, 5.08, 17.38], [5.64, 3.59, 17.59], [7.12, 2.18, 17.74], [2.37, 4.63, 18.02], [-2.41, 7.17, 18.15], [0.85, 1.53, 18.49], [0.45, 4.18, 18.5], [-0.16, 6.6, 18.58], [3.3, 1.27, 18.86], [2.41, 6.28, 19.24], [5.87, 0.96, 19.52], [5.26, 3.38, 19.6], [4.87, 6.02, 19.62], [8.12, 0.39, 19.95], [3.34, 2.92, 20.08], [-1.41, 5.37, 20.36], [0.08, 3.96, 20.51], [1.44, 2.47, 20.72], [0.66, 7.4, 20.99], [2.03, 5.91, 21.2], [3.51, 4.5, 21.35], [-1.24, 6.95, 21.63], [6.32, 1.55, 21.76], [5.96, 3.86, 22.1], [5.56, 6.5, 22.12], [-0.16, 0.98, 22.2], [-0.31, 3.6, 22.47], [2.41, 0.66, 22.86], [2.26, 3.28, 23.13], [1.65, 5.7, 23.21], [4.87, 0.4, 23.23], [4.51, 2.71, 23.57], [-0.27, 5.25, 23.7], [3.7, 7.7, 23.98], [5.19, 6.29, 24.12], [-2.17, 4.8, 24.33], [0.66, 1.79, 24.61], [2.03, 0.3, 24.82], [-0.1, 6.83, 24.97], [7.49, 1.34, 25.24], [2.71, 3.87, 25.37], [2.35, 6.18, 25.71], [5.56, 0.88, 25.73], [4.96, 3.3, 25.81], [4.81, 5.93, 26.08], [-1.19, 3.01, 26.41], [-1.33, 5.62, 26.77], [1.66, 0.08, 26.85], [1.27, 2.7, 26.85], [0.91, 5.04, 27.24], [4.84, 7.58, 27.3], [3.7, 2.04, 27.59], [5.19, 0.65, 27.73], [2.95, 7.13, 27.95], [5.71, 4.14, 28.14], [7.1, 2.67, 28.35], [-0.14, 1.24, 28.53], [3.81, 3.64, 28.82], [-0.94, 6.11, 29.12], [2.31, 0.56, 29.42], [1.94, 3.12, 29.28], [1.35, 5.41, 29.5], [4.81, 0.29, 29.67], [3.72, 5.33, 30.04], [7.35, 0.08, 30.26], [6.77, 2.56, 30.31], [6.03, 5.09, 30.34], [-2.91, 7.41, 30.67], [4.98, 1.95, 30.97], [0.84, 4.37, 31.94], [2.62, 3.22, 32.68], [3.28, 1.0, 31.75], [0.16, 2.87, 47.17], [0.69, 0.65, 46.26], [6.89, 2.29, 45.78], [-0.9, 7.3, 45.79], [1.57, 1.96, 44.46], [-0.2, 3.11, 44.21], [-0.85, 7.27, 43.56], [1.43, 7.68, 42.68], [2.44, 1.4, 42.22], [0.02, 1.1, 41.89], [0.56, 6.37, 40.76], [-1.25, 7.5, 40.55], [0.03, 1.07, 39.74], [2.34, 1.46, 38.95], [-0.31, 3.16, 38.48], [4.28, 0.2, 38.16], [1.4, 0.2, 37.03], [-0.39, 1.33, 36.82], [4.33, 0.16, 36.0], [-0.39, 3.22, 35.19], [-1.37, 7.58, 34.76], [1.6, 1.98, 34.43], [7.45, 1.92, 33.21], [3.82, 0.48, 33.15], [7.17, 0.23, 47.17], [4.1, 5.95, 46.26], [1.57, 7.58, 45.78], [6.12, 4.65, 45.79], [4.98, 7.26, 44.46], [6.81, 0.46, 44.21], [6.17, 4.62, 43.56], [-0.28, 5.03, 42.68], [-2.88, 6.7, 42.22], [3.43, 6.39, 41.89], [-1.14, 3.72, 40.76], [5.77, 4.85, 40.55], [3.44, 6.36, 39.74], [-2.98, 6.76, 38.95], [6.71, 0.52, 38.48], [-1.03, 5.49, 38.13], [4.82, 5.47, 37.0], [3.04, 6.63, 36.81], [-1.0, 5.47, 35.97], [6.63, 0.55, 35.18], [5.65, 4.93, 34.65], [4.98, 7.21, 34.48], [2.04, 7.24, 33.17], [-1.56, 5.96, 32.96], [1.86, 5.52, 47.17], [2.4, 3.3, 46.26], [-0.13, 4.93, 45.78], [4.42, 2.01, 45.79], [3.28, 4.61, 44.46], [1.5, 5.76, 44.21], [4.46, 1.98, 43.56], [6.74, 2.38, 42.68], [4.14, 4.05, 42.22], [1.72, 3.74, 41.89], [5.88, 1.08, 40.76], [4.07, 2.21, 40.55], [1.74, 3.71, 39.74], [4.04, 4.11, 38.95], [1.39, 5.81, 38.48], [5.99, 2.86, 38.13], [3.11, 2.84, 37.04], [1.33, 3.98, 36.8], [6.06, 2.83, 35.97], [1.31, 5.88, 35.2], [4.02, 2.26, 34.8], [3.26, 4.58, 34.4], [0.18, 4.74, 33.3], [5.53, 2.99, 32.99]], "largest_force_eV_per_A": 0.064}, "notes_on_the_results": {"warnings": ["Alone, the slab of La₂Pd₂O₅ has states deep in its gap, as a face that isn't fully reconstructed does. Its bare levels, the dipole and the work may therefore be far from a real surface's, and so may the line-up where the crystals hardly bond.", "The joined cell has rearranged, moving an atom of Pd in La₂Pd₂O₅ by 1.7 Å, and another search could end elsewhere."]}, "run_times": ["structure search with the learned potential PET-MAD and D3 (198 atoms): 833 s on 16 vCPUs (AMD EPYC).", "r²SCAN+rVV10 potentials and edges of a bulk crystal in our DFT code (18 atoms): 8 s on 16 vCPUs (AMD EPYC).", "HSE06 band edges of a bulk crystal in our DFT code (18 atoms): 20 s on 16 vCPUs (Intel Xeon).", "r²SCAN+rVV10 relaxation of a slab in our DFT code, 7 runs (72 to 198 atoms): 143 to 1,125 s each on 16 vCPUs (AMD EPYC).", "r²SCAN+rVV10 single point of a slab in our DFT code, 3 runs (198 atoms): 364 to 580 s each on 60 vCPUs (AMD EPYC, Intel Xeon).", "r²SCAN+rVV10 single point of a slab in our DFT code, 4 runs (72 to 126 atoms): 48 to 277 s each on 16 vCPUs (AMD EPYC, Intel Xeon)."]}